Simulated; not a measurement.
{"formula": "FrTl2IF2", "space_group": "P2_1/m", "property": "Bader charges", "method": {"name": "r²SCAN+rVV10, with Bader's analysis of the density", "program": "our DFT code", "known_error": "In our tests on over 100 crystals, our DFT code's and VASP's mean charges of an element differed by 0.01 e in the median, and by about 0.3 e at most, in perchlorates, where our DFT code's match a calculation with all the electrons."}, "notes": ["A Bader charge is not an oxidation state: in a salt it's usually smaller, and in an alloy it also counts how the atoms share the space.", "Our own script averages the atoms' charges, and gives any maximum of the density on a bond between two like atoms of a non-metal or metalloid to those atoms.", "The values leave out spin–orbit coupling.", "The remaining notes are on the crystal's structure and ground state.", "Nearly all the compounds of Fr from which the hull is built are copies of like elements' compounds, so a missing competing phase is likelier than usual.", "Without spin–orbit coupling, the gap in r²SCAN+rVV10 of a halide of Tl or Pb is typically about 10% too narrow.", "With spin–orbit coupling a gap in r²SCAN+rVV10 is usually too narrow, so it needn't be nearer the real one than the gap without."], "structure": {"cell": {"a": 7.233, "b": 6.699, "c": 7.755, "beta": 97.93}, "sites": [["Fr", "2e", 0.1674, 0.25, 0.4636], ["Tl", "2e", 0.1013, 0.25, 0.972], ["Tl", "2e", 0.609, 0.25, 0.187], ["I", "2e", 0.6622, 0.25, 0.7558], ["F", "4f", 0.1345, 0.5187, 0.7634]], "relaxed_in": "r²SCAN+rVV10", "starting_structure": "a guess, made by putting other elements into another crystal's structure, with its cell estimated from like compounds, by learned potentials and a fit to DFT's volumes"}, "values": {"mean_charges_e": {"Fr": 0.87, "Tl": 0.72, "I": -0.67, "F": -0.82}, "mean_basin_volumes_Å3": {"Fr": 39.5, "Tl": 31.7, "I": 51.7, "F": 15.7}}, "ground_state": {"method": "r²SCAN+rVV10", "program": "our DFT code", "energy_above_hull_meV_per_atom": 26, "magnetic_order": "none"}, "run_times": {"this_property": ["Our DFT code, r²SCAN+rVV10 single point with Bader charges (12 atoms, 120 k-points): 28 s on 16 vCPUs (Intel Xeon)."]}}